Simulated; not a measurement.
{"series": "A film of polar (Pca2₁) HfO₂ (001), 8 cation planes thick, at the polar bulk's lattice, between Ir(110) electrodes, polarised upwards, with one O moved from the film's outermost layer into the electrode", "what_changes": "the defect's depth, from the bottom", "about": "These values are gathered from the members' own records, and the series may have further members that aren't given here. A pair of members is compared in the methods that have both. The methods disagree on it if two put it in opposite orders, each by more than any stated margin, and it's otherwise too close to tell if one is within that margin. Signs are counted likewise. A percentage is null where the mean size is within the margin. Agreement between methods doesn't show that they're right.", "quantities": [{"quantity": "the energy to make the defect, in eV", "methods_and_checks": ["Each is a shorted, periodic stack at 0 K, relaxed in r²SCAN+rVV10 in VASP from one domain, with interfaces that the learned potential PET-MAD proposed. The other methods are single points on that structure. The electrodes are strained onto the film, by amounts and in cells that can differ between members. An alloy is one ordered arrangement. A stack with an electrode of pure Fe, Co or Ni has collinear spin, and any other has no spin, even if it's magnetic. A defect can trade electrons with the electrodes, and a charged one is then a sheet of charge, which can cost more than a dilute one would. Against measurements of which electrode takes more oxygen from Hf₀.₅Zr₀.₅O₂, three of four pairs are in the right order, which just misses our mark. TiN rightly comes before RuO₂, Mo and Pt, but W wrongly comes after Pt, by 0.3 eV (9%). Faces of nearly the same energy can have very different barriers, and the search can miss a lower one. Between HfO₂, Hf₀.₅Zr₀.₅O₂ and ZrO₂ on one electrode, beyond the usual shift between those films, 30% of the barriers differed by over 0.25 eV (14% of their mean), and the worst by 2.5 eV, which can reverse the change on switching. So such a difference may come from the face that was found, and not from the film or electrode."], "members": [{"member": "at the bottom face", "note": "There is one in 79 Å², and the emptied site is -1.4 Å above the bottom cation plane and the atom is -5.3 Å above the bottom cation plane.", "r²SCAN+rVV10": 4.76, "PBEsol": 4.64, "LDA": 4.6, "RPBE": 4.53}, {"member": "at the top face", "note": "There is one in 79 Å², and the emptied site is 17.9 Å above the bottom cation plane and the atom is 21.1 Å above the bottom cation plane. It has doubts on a distorted electrode and large moves of the atoms near its defect.", "r²SCAN+rVV10": 4.57, "PBEsol": 4.65, "LDA": 4.69, "RPBE": 4.11}], "agreement": {"margin": 0.05, "all methods": {"on_each_member's_sign": {"agree": 2, "disagree": 0}, "on_each_pair's_order": {"agree": 0, "disagree": 1}}, "PBEsol against r²SCAN+rVV10": {"on_each_member's_sign": {"agree": 2, "disagree": 0}, "on_each_pair's_order": {"agree": 0, "disagree": 0, "too_close_to_tell": 1}, "mean_difference": -0.02, "mean_absolute_difference_as_percent_of_the_mean_size": 2.1, "mean_absolute_difference_in_changes_between_members_as_percent_of_their_mean_size": 105.3}, "LDA against r²SCAN+rVV10": {"on_each_member's_sign": {"agree": 2, "disagree": 0}, "on_each_pair's_order": {"agree": 0, "disagree": 1}, "mean_difference": -0.02, "mean_absolute_difference_as_percent_of_the_mean_size": 3.0, "mean_absolute_difference_in_changes_between_members_as_percent_of_their_mean_size": 147.4}, "RPBE against r²SCAN+rVV10": {"on_each_member's_sign": {"agree": 2, "disagree": 0}, "on_each_pair's_order": {"agree": 1, "disagree": 0}, "mean_difference": -0.345, "mean_absolute_difference_as_percent_of_the_mean_size": 7.4, "mean_absolute_difference_in_changes_between_members_as_percent_of_their_mean_size": 121.1}}}]}